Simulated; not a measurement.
{"formula": "AgRhGeS4", "space_group": "Imma", "property": "Raman spectrum", "method": {"name": "harmonic modes at Γ, from force constants, Born charges and Raman tensors by perturbation theory in r²SCAN, with Placzek's formula for a powder's areas at 532 nm and 300 K, off resonance", "program": "The DFT code, with our own scripts for the modes, their symmetries and their areas", "known_error": "In our tests on 40 insulators, half of 110 measured Raman lines were met within 1.4%, and nine in ten within 7%; the line of largest area was the one that is measured strongest in 8 of 10 crystals (whose spectra we took from memory), and no efficiency was set against a measured one."}, "notes": ["Strongest means of largest area. Widths aren't calculated, and a narrow line may stand taller.", "Only a few kinds of bond are examined in naming a mode's motion, so it may also stretch others.", "The remaining notes are on the crystal's structure and ground state.", "r²SCAN puts Cu's and Ag's filled d levels too high, so such a compound's gap is typically 0.6 to 1.1 eV too narrow, and can close."], "caution": "Some of these results are doubtful; see the notes after them.", "values": {"lines_allowed_by_symmetry": 15, "strongest_line_cm-1": 410, "strongest_line_percent_of_area": 51, "strongest_line_efficiency_1e-9_per_cm_per_sr": 9100, "total_efficiency_1e-9_per_cm_per_sr": 18000, "lines": [{"frequency_cm-1": 82, "symmetry": "B3g", "area_percent_of_strongest": 5, "kinetic_energy_and_motion": "Ag 96%"}, {"frequency_cm-1": 83, "symmetry": "Ag", "area_percent_of_strongest": 8, "kinetic_energy_and_motion": "Ag 96%"}, {"frequency_cm-1": 86, "symmetry": "B2g", "area_percent_of_strongest": 14, "kinetic_energy_and_motion": "Ag 95%"}, {"frequency_cm-1": 211, "symmetry": "B1g", "area_percent_of_strongest": 2, "kinetic_energy_and_motion": "S 100%; stretches Ge–S"}, {"frequency_cm-1": 238, "symmetry": "B2g", "area_percent_of_strongest": 1, "kinetic_energy_and_motion": "S 99%; stretches Ge–S"}, {"frequency_cm-1": 266, "symmetry": "B3g", "area_percent_of_strongest": 3, "kinetic_energy_and_motion": "S 99%; stretches Ge–S"}, {"frequency_cm-1": 282, "symmetry": "Ag", "area_percent_of_strongest": 14, "kinetic_energy_and_motion": "S 98%; stretches Ge–S"}, {"frequency_cm-1": 283, "symmetry": "B2g", "area_percent_of_strongest": "<1", "kinetic_energy_and_motion": "S 99%"}, {"frequency_cm-1": 284, "symmetry": "B1g", "area_percent_of_strongest": 7, "kinetic_energy_and_motion": "S 100%; stretches Rh–S"}, {"frequency_cm-1": 291, "symmetry": "B3g", "area_percent_of_strongest": 5, "kinetic_energy_and_motion": "S 98%; stretches Rh–S"}, {"frequency_cm-1": 302, "symmetry": "Ag", "area_percent_of_strongest": 2, "kinetic_energy_and_motion": "S 100%; stretches Rh–S"}, {"frequency_cm-1": 344, "symmetry": "Ag", "area_percent_of_strongest": 19, "kinetic_energy_and_motion": "S 98%"}, {"frequency_cm-1": 346, "symmetry": "B2g", "area_percent_of_strongest": 15, "kinetic_energy_and_motion": "S 97%"}, {"frequency_cm-1": 366, "symmetry": "B3g", "area_percent_of_strongest": 2, "kinetic_energy_and_motion": "S 99%; stretches Rh–S"}, {"frequency_cm-1": 410, "symmetry": "Ag", "area_percent_of_strongest": 100, "kinetic_energy_and_motion": "S 100%"}], "optical_modes_by_where_symmetry_allows_them": {"Raman": "5Ag + 2B1g + 4B2g + 4B3g", "infrared": "8B1u + 6B2u + 6B3u", "neither Raman nor infrared": "4Au"}, "mean_electronic_permittivity": 11.03}, "structure": {"cell": {"a": 7.206, "b": 7.272, "c": 10.053}, "sites": [["Ag", "4e", 0, 0.25, 0.6177], ["Rh", "4a", 0, 0, 0], ["Ge", "4c", 0.25, 0.25, 0.25], ["S", "8h", 0, 0.0218, 0.2357], ["S", "8i", 0.2136, 0.25, 0.0132]], "relaxed_in": "r²SCAN", "starting_structure": "a guess, made by putting other elements into another crystal's structure, and relaxing or resizing it with learned potentials"}, "ground_state": {"method": "r²SCAN", "program": "dft", "energy_above_hull_meV_per_atom": 0, "magnetic_order": "none"}, "notes_on_the_results": {"notes": ["In the vibration at 410 cm⁻¹, with the largest move of an atom taken as 0.1 Å, the first-order changes of length include +0.05 to +0.06 Å for Rh–S (2.37 to 2.39 Å long), +0.04 Å for Ge–S (2.39 to 2.45 Å long) and −0.10 to −0.09 Å for Ag–S (2.45 to 2.47 Å long).", "For the three strongest lines, the sites with at least 15% of the kinetic energy are: S2 (56%) and S1 (44%) in the Ag line at 410 cm⁻¹; S1 (51%) and S2 (47%) in the Ag line at 344 cm⁻¹; S2 (82%) in the B2g line at 346 cm⁻¹. An element's sites are numbered in the structure's order.", "With a least direct gap of only 1.05 eV in r²SCAN, the Raman strengths are rough, and in our test a gap of 1.2 eV gave ZnO the wrong strongest line. They grow fast as a gap narrows, so any error in the gap shows in them, and a laser of 2.33 eV that is near the real gap, or above it, gives other strengths, by resonance.", "A separate calculation of its harmonic spectrum, by frozen waves, found no imaginary mode at its own wavevectors."]}, "run_times": {"this_property": ["r²SCAN DFPT Γ-point phonons, permittivity and Born charges with their ground state (14 atoms, 108 k-points, further k-points of its own for the field's response): 1.9 min on 16 vCPUs (Intel Xeon).", "r²SCAN DFPT Raman tensors and χ⁽²⁾ with their ground state (14 atoms, 4×4×4 k-mesh, 7×7×7 k-mesh for the density and further k-points of its own for the field's response): 4.0 min on 16 vCPUs (Intel Xeon).", "Together these used 96 vCPU-minutes."]}}